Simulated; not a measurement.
{"series": "O replaced by S (3/2 for each (1×1) cell), on bare (110) faces of the class: oxide", "what_changes": "the material, and with it the slab's cell and thickness", "about": "These values are gathered from the members' own records, and the series may have further members that aren't given here. A pair of members is compared in the methods that have both. The methods disagree on it if two put it in opposite orders, each by more than any stated margin, and it's otherwise too close to tell if one is within that margin. Signs are counted likewise. A percentage is null where the mean size is within the margin. Agreement between methods doesn't show that they're right.", "quantities": [{"quantity": "the mean energy of O(surface) + H₂S(g) → S(surface) + H₂O(g), in eV", "methods_and_checks": ["r²SCAN+rVV10, on the lowest structures that a search on learned potentials and DFT's relaxations found. A mean or a change counts from the starting surface. RPBE, rev-vdW-DF2 and HSE06 are single points on the r²SCAN+rVV10 structures and lattice, and of those only rev-vdW-DF2 has dispersion. The cell keeps the untreated lattice, so a modified layer can be strained. Energies have no zero-point, thermal or spin–orbit terms, and none is a barrier. These values haven't been checked against measurements."], "members": [{"member": "bare rutile GeO₂(110), at 8.4 per nm²", "note": "Back bonds broken in the cell, besides those of the atoms that were exchanged: 2. Added atoms that lie beneath a neighbour: 2. Atoms other than H, N, O, S and halogens that lie over 1.2 Å from the starting places that they best match: 1 Ge (up to 4.7 Å; 1 lifted by over 1.5 Å, and at most 3.0).", "r²SCAN+rVV10": 0.17, "RPBE": 0.14, "rev-vdW-DF2": 0.06, "HSE06": 0.12}, {"member": "bare rutile SnO₂(110), at 7.0 per nm²", "note": "The added atoms lie on the surface, and break none of its back bonds.", "r²SCAN+rVV10": -0.42, "RPBE": -0.25, "rev-vdW-DF2": -0.44, "HSE06": -0.44}, {"member": "bare rutile TiO₂(110), at 7.8 per nm²", "note": "The added atoms lie on the surface, and break none of its back bonds.", "r²SCAN+rVV10": 0.66, "RPBE": 0.83, "rev-vdW-DF2": 0.61, "HSE06": 0.71}], "agreement": {"margin": 0.03, "all methods": {"on_each_member's_sign": {"agree": 3, "disagree": 0}, "on_each_pair's_order": {"agree": 3, "disagree": 0}}, "RPBE against r²SCAN+rVV10": {"on_each_member's_sign": {"agree": 3, "disagree": 0}, "on_each_pair's_order": {"agree": 3, "disagree": 0}, "mean_difference": 0.103, "mean_absolute_difference_as_percent_of_the_mean_size": 29.6, "mean_absolute_difference_in_changes_between_members_as_percent_of_their_mean_size": 18.5}, "rev-vdW-DF2 against r²SCAN+rVV10": {"on_each_member's_sign": {"agree": 3, "disagree": 0}, "on_each_pair's_order": {"agree": 3, "disagree": 0}, "mean_difference": -0.06, "mean_absolute_difference_as_percent_of_the_mean_size": 14.4, "mean_absolute_difference_in_changes_between_members_as_percent_of_their_mean_size": 8.3}, "HSE06 against r²SCAN+rVV10": {"on_each_member's_sign": {"agree": 3, "disagree": 0}, "on_each_pair's_order": {"agree": 3, "disagree": 0}, "mean_difference": -0.00667, "mean_absolute_difference_as_percent_of_the_mean_size": 9.6, "mean_absolute_difference_in_changes_between_members_as_percent_of_their_mean_size": 9.3}}}, {"quantity": "the rise of the vacuum level over the slab's inside, in eV", "methods_and_checks": [{"for": ["bare rutile GeO₂(110), at 8.4 per nm²"], "about": "r²SCAN+rVV10, on the lowest structures that a search on learned potentials and DFT's relaxations found. A mean or a change counts from the starting surface. RPBE, rev-vdW-DF2 and HSE06 are single points on the r²SCAN+rVV10 structures and lattice, and of those only rev-vdW-DF2 has dispersion. The cell keeps the untreated lattice, so a modified layer can be strained. Energies have no zero-point, thermal or spin–orbit terms, and none is a barrier. These values haven't been checked against measurements. A rebuilt layer's shift of levels depends on the structure that its search ended in, which all the methods share. In 76 such layers a second search moved it by a mean 22% (0.24 eV) in r²SCAN+rVV10, and by up to 2 eV, with a change of sign. It moved 78 plain overlayers' shifts by a mean 4%, and seven of those by 0.05 to 0.5 eV."}, {"for": ["bare rutile SnO₂(110), at 7.0 per nm²", "bare rutile TiO₂(110), at 7.8 per nm²"], "about": "r²SCAN+rVV10, on the lowest structures that a search on learned potentials and DFT's relaxations found. A mean or a change counts from the starting surface. RPBE, rev-vdW-DF2 and HSE06 are single points on the r²SCAN+rVV10 structures and lattice, and of those only rev-vdW-DF2 has dispersion. The cell keeps the untreated lattice, so a modified layer can be strained. Energies have no zero-point, thermal or spin–orbit terms, and none is a barrier. These values haven't been checked against measurements."}], "members": [{"member": "bare rutile GeO₂(110), at 8.4 per nm²", "r²SCAN+rVV10": 0.08, "RPBE": 0.16, "rev-vdW-DF2": -0.03, "HSE06": 0.09}, {"member": "bare rutile SnO₂(110), at 7.0 per nm²", "r²SCAN+rVV10": -0.53, "RPBE": -0.43, "rev-vdW-DF2": -0.56, "HSE06": -0.61}, {"member": "bare rutile TiO₂(110), at 7.8 per nm²", "r²SCAN+rVV10": 0.61, "RPBE": 0.63, "rev-vdW-DF2": 0.47, "HSE06": 0.65}], "agreement": {"margin": 0.03, "all methods": {"on_each_member's_sign": {"agree": 2, "disagree": 0, "too_close_to_tell": 1}, "on_each_pair's_order": {"agree": 3, "disagree": 0}}, "RPBE against r²SCAN+rVV10": {"on_each_member's_sign": {"agree": 3, "disagree": 0}, "on_each_pair's_order": {"agree": 3, "disagree": 0}, "mean_difference": 0.0667, "mean_absolute_difference_as_percent_of_the_mean_size": 16.4, "mean_absolute_difference_in_changes_between_members_as_percent_of_their_mean_size": 7.0}, "rev-vdW-DF2 against r²SCAN+rVV10": {"on_each_member's_sign": {"agree": 2, "disagree": 0, "too_close_to_tell": 1}, "on_each_pair's_order": {"agree": 3, "disagree": 0}, "mean_difference": -0.0933, "mean_absolute_difference_as_percent_of_the_mean_size": 23.0, "mean_absolute_difference_in_changes_between_members_as_percent_of_their_mean_size": 9.6}, "HSE06 against r²SCAN+rVV10": {"on_each_member's_sign": {"agree": 3, "disagree": 0}, "on_each_pair's_order": {"agree": 3, "disagree": 0}, "mean_difference": -0.01, "mean_absolute_difference_as_percent_of_the_mean_size": 10.7, "mean_absolute_difference_in_changes_between_members_as_percent_of_their_mean_size": 10.5}}}]}